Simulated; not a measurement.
{"formula": "Ca3Pd4Sb4", "space_group": "Immm", "property": "orbital make-up of the electronic states", "method": {"name": "r²SCAN, with Löwdin's projections of the states", "program": "our DFT code", "known_error": "In our tests on 61 crystals, our DFT code and VASP agreed within 0.05 eV on a centre and 1 point on a share nine times in ten, but another choice of orbitals often changes a share by 10 to 60% of itself, and typically moves a centre by 0.1 eV, or by 0.3 for an early metal's d and 0.7 for a metal's p."}, "notes": ["Our DFT code projects the states on free atoms' orbitals, made orthogonal by Löwdin's method, and our own script averages over energy, so counts and shares are approximate.", "A shell's centre is the mean energy of the middle 80% of its filled states, over all its element's atoms, and its marks are the means around their 10% and 90% points. Its count includes its share of the bonds, so a formally empty shell has one too.", "Energies are from the Fermi level, and states are counted down to −12 eV, or −17 for Sb 5s and Sb 5p. A shell may have gaps between its marks, so its centre is a mean and needn't be a level. Weight in a distant band can pull a mark far out, and the centre too.", "Densities of states are of both spins, and are converged to about 5%, except beside narrow peaks and in dips. Those at the Fermi level are averaged over about 0.1 eV, so beside a steep edge they take in its tail.", "The rest of the states lies in shells that aren't named, such as most elements' outer s, or in no orbital, as between the atoms. Most metals' empty p shells aren't projected on, so their neighbours' counts and shares take in part of that weight.", "The empty d shell of Ca is projected on for the shares, and not for the counts.", "The d shell of Ca is wide enough to take in part of the neighbours' states, so its weight at the Fermi level can be too high.", "These states are calculated without spin–orbit coupling, which would split Sb 5p."], "values": {"filled_shells": {"Pd 4d": {"electrons_per_atom": 9.4, "centre_eV": -3.03, "lower_mark_eV": -4.6, "upper_mark_eV": -1.5}, "Sb 5s": {"electrons_per_atom": 1.7, "centre_eV": -9.75, "lower_mark_eV": -10.8, "upper_mark_eV": -4.9}, "Sb 5p": {"electrons_per_atom": 4.0, "centre_eV": -3.04, "lower_mark_eV": -5.1, "upper_mark_eV": -0.6}}, "states_at_the_fermi_level_per_eV_per_atom": 0.37, "mean_states_per_eV_per_atom_in_ranges_from_the_fermi_level": {"−1.5 to 0 eV": 0.55, "−0.3 to 0 eV": 0.46, "0 to 0.3 eV": 0.36, "0 to 1.5 eV": 0.29}, "shares_at_the_fermi_level_percent": {"Sb 5p": 43, "Pd 4d": 31, "Ca 3d": 17, "Sb 5s": 2, "the rest": 7}, "states_at_the_fermi_level_per_eV_per_atom_of_its_element": {"Ca 3d": 0.23, "Pd 4d": 0.31, "Sb 5s": 0.022, "Sb 5p": 0.44}}, "structure": {"cell": {"a": 4.508, "b": 7.35, "c": 14.711}, "sites": [["Ca", "2a", 0, 0, 0], ["Ca", "4j", 0.5, 0, 0.3731], ["Pd", "8l", 0, 0.3019, 0.322], ["Sb", "4h", 0, 0.1991, 0.5], ["Sb", "4i", 0, 0, 0.2184]], "relaxed_in": "r²SCAN", "starting_structure": "a guess, made by putting other elements into another crystal's structure, and relaxing or resizing it with learned potentials"}, "ground_state": {"method": "r²SCAN", "program": "our DFT code", "energy_above_hull_meV_per_atom": 2, "magnetic_order": "none"}, "notes_on_the_results": {"notes": ["Within 1.5 eV of the Fermi level the density of states, per eV and atom and averaged over about 0.1 eV, is highest (0.68) at the lower end of that range. Within 1.5 eV of the Fermi level it is lowest (0.20) at +0.85 eV."]}, "run_times": {"this_property": ["Our DFT code, r²SCAN single point with density of states, 2 runs (11 atoms, 8×8×8 k-mesh, 15×15×15 k-mesh for the density of states): 65 to 73 s each on 16 vCPUs (AMD EPYC).", "Of these, the runs added for the analysis of the shells (methods run: r²SCAN) used 17 vCPU-minutes.", "Of these, the runs added for the analysis of the Fermi level (methods run: r²SCAN) used 19 vCPU-minutes.", "A calculation may also rest on runs that weren't added for it."]}}